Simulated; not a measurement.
{"series": "Wet etching by HF₂⁻ with NH₄⁺, with 3 further water molecules: Ge–H, with H or GeH₃ on the centre", "what_changes": "the number of GeH₃ groups on the centre", "about": "These values are gathered from the members' own records, and the series may have further members that aren't given here. A pair of members is compared in the methods that have both. The methods disagree on it if two put it in opposite orders, each by more than any stated margin, and it's otherwise too close to tell if one is within that margin. Signs are counted likewise. A percentage is null where the mean size is within the margin. Agreement between methods doesn't show that they're right.", "quantities": [{"quantity": "the free-energy barrier at 25 °C, in kJ/mol, as the largest rise from the separate reactants, their complex or an intermediate", "methods_and_checks": ["Each cluster is a free molecule, whose name gives the bond that breaks after a dash, or as atoms 1 and 2 of its SMILES, and one step's rate isn't a film's etch rate. The functionals' values are def2-TZVPD single points by PySCF 2.15.1, in SMD water unless another continuum is named, on B3LYP-D4's structures, which a learned potential proposed, and with B3LYP-D4's vibrations. Any CCSD(T) is Psi4 1.11's DLPNO, with MP2's correction to the basis limit and ωB97M-V's solvation. The separate reactants are the cluster alone, and the etchant with its waters, each at 1 mol/L but for water, which is pure. Every method's barrier is along the path whose top is the lowest found by ωB97M-V, though it may start from a minimum beside that path, and every method's highest free energy is on that same path, which needn't be the lowest by the other methods. These calculations missed their check against measurements. ωB97M-V's barriers are 13 kJ/mol (17%) off on average for molecules in water, and order 49 of 53 clearly different pairs rightly, but its differences are about as far off as the measured ones are large. Against films' etch rates it's 27 kJ/mol (30%) off for Si, Ge and their compounds, and 44 (54%) too low for metals' oxides. It orders only 24 of 35 clear pairs of films rightly, and wrongly makes nitride faster than silica in dilute HF, and Ge slower than Si in H₂O₂.", "The etchant's parts start together, and the cost of bringing them together from a dilute bath is left out."], "members": [{"member": "GeH₃–H", "note": "Direct. Its zero leaves out the coming together of HF₂⁻ and NH₄⁺ from a dilute bath, whose free energy is +11 kJ/mol by ωB97M-V at 1 mol/L, from three waters round each.", "ωB97M-V": 127.5, "PBE0-D3(BJ)": 121.5, "r²SCAN-D4": 114.8, "LC-ωPBE-D3(BJ)": 130.9, "CCSD(T)": 144.1, "ωB97M-V in C-PCM": 129.7}, {"member": "GeH₂(GeH₃)–H", "note": "Direct. Its zero leaves out the coming together of HF₂⁻ and NH₄⁺ from a dilute bath, whose free energy is +11 kJ/mol by ωB97M-V at 1 mol/L, from three waters round each.", "ωB97M-V": 127.0, "PBE0-D3(BJ)": 123.6, "r²SCAN-D4": 114.5, "LC-ωPBE-D3(BJ)": 131.0, "ωB97M-V in C-PCM": 135.2}, {"member": "GeH(GeH₃)₂–H", "note": "Direct. Its zero leaves out the coming together of HF₂⁻ and NH₄⁺ from a dilute bath, whose free energy is +11 kJ/mol by ωB97M-V at 1 mol/L, from three waters round each.", "ωB97M-V": 131.5, "PBE0-D3(BJ)": 130.8, "r²SCAN-D4": 120.2, "LC-ωPBE-D3(BJ)": 134.2, "ωB97M-V in C-PCM": 146.0}, {"member": "Ge(GeH₃)₃–H", "note": "Direct. Its zero leaves out the coming together of HF₂⁻ and NH₄⁺ from a dilute bath, whose free energy is +11 kJ/mol by ωB97M-V at 1 mol/L, from three waters round each.", "ωB97M-V": 132.8, "PBE0-D3(BJ)": 132.7, "r²SCAN-D4": 121.2, "LC-ωPBE-D3(BJ)": 135.9, "ωB97M-V in C-PCM": 147.2}], "agreement": {"margin": 4.0, "all methods": {"on_each_member's_sign": {"agree": 4, "disagree": 0}, "on_each_pair's_order": {"agree": 2, "disagree": 0, "too_close_to_tell": 4}}, "PBE0-D3(BJ) against ωB97M-V": {"on_each_member's_sign": {"agree": 4, "disagree": 0}, "on_each_pair's_order": {"agree": 3, "disagree": 0, "too_close_to_tell": 3}, "mean_difference": -2.55, "mean_absolute_difference_as_percent_of_the_mean_size": 2.0, "mean_absolute_difference_in_changes_between_members_as_percent_of_their_mean_size": null}, "r²SCAN-D4 against ωB97M-V": {"on_each_member's_sign": {"agree": 4, "disagree": 0}, "on_each_pair's_order": {"agree": 3, "disagree": 0, "too_close_to_tell": 3}, "mean_difference": -12.0, "mean_absolute_difference_as_percent_of_the_mean_size": 9.3, "mean_absolute_difference_in_changes_between_members_as_percent_of_their_mean_size": null}, "LC-ωPBE-D3(BJ) against ωB97M-V": {"on_each_member's_sign": {"agree": 4, "disagree": 0}, "on_each_pair's_order": {"agree": 2, "disagree": 0, "too_close_to_tell": 4}, "mean_difference": 3.3, "mean_absolute_difference_as_percent_of_the_mean_size": 2.5, "mean_absolute_difference_in_changes_between_members_as_percent_of_their_mean_size": null}, "ωB97M-V in C-PCM against ωB97M-V": {"on_each_member's_sign": {"agree": 4, "disagree": 0}, "on_each_pair's_order": {"agree": 3, "disagree": 0, "too_close_to_tell": 3}, "mean_difference": 9.82, "mean_absolute_difference_as_percent_of_the_mean_size": 7.6, "mean_absolute_difference_in_changes_between_members_as_percent_of_their_mean_size": null}}}, {"quantity": "the path's highest free energy above the separate reactants at 25 °C, in kJ/mol", "methods_and_checks": ["Each cluster is a free molecule, whose name gives the bond that breaks after a dash, or as atoms 1 and 2 of its SMILES, and one step's rate isn't a film's etch rate. The functionals' values are def2-TZVPD single points by PySCF 2.15.1, in SMD water unless another continuum is named, on B3LYP-D4's structures, which a learned potential proposed, and with B3LYP-D4's vibrations. Any CCSD(T) is Psi4 1.11's DLPNO, with MP2's correction to the basis limit and ωB97M-V's solvation. The separate reactants are the cluster alone, and the etchant with its waters, each at 1 mol/L but for water, which is pure. Every method's barrier is along the path whose top is the lowest found by ωB97M-V, though it may start from a minimum beside that path, and every method's highest free energy is on that same path, which needn't be the lowest by the other methods. These calculations missed their check against measurements. ωB97M-V's barriers are 13 kJ/mol (17%) off on average for molecules in water, and order 49 of 53 clearly different pairs rightly, but its differences are about as far off as the measured ones are large. Against films' etch rates it's 27 kJ/mol (30%) off for Si, Ge and their compounds, and 44 (54%) too low for metals' oxides. It orders only 24 of 35 clear pairs of films rightly, and wrongly makes nitride faster than silica in dilute HF, and Ge slower than Si in H₂O₂.", "The etchant's parts start together, and the cost of bringing them together from a dilute bath is left out."], "members": [{"member": "GeH₃–H", "ωB97M-V": 127.5, "PBE0-D3(BJ)": 121.5, "r²SCAN-D4": 114.8, "LC-ωPBE-D3(BJ)": 130.9, "CCSD(T)": 144.1, "ωB97M-V in C-PCM": 129.7}, {"member": "GeH₂(GeH₃)–H", "ωB97M-V": 127.0, "PBE0-D3(BJ)": 123.6, "r²SCAN-D4": 114.5, "LC-ωPBE-D3(BJ)": 131.0, "ωB97M-V in C-PCM": 135.2}, {"member": "GeH(GeH₃)₂–H", "ωB97M-V": 131.5, "PBE0-D3(BJ)": 130.8, "r²SCAN-D4": 120.2, "LC-ωPBE-D3(BJ)": 134.2, "ωB97M-V in C-PCM": 146.0}, {"member": "Ge(GeH₃)₃–H", "ωB97M-V": 132.8, "PBE0-D3(BJ)": 132.7, "r²SCAN-D4": 121.2, "LC-ωPBE-D3(BJ)": 135.9, "ωB97M-V in C-PCM": 147.2}], "agreement": {"margin": 4.0, "all methods": {"on_each_member's_sign": {"agree": 4, "disagree": 0}, "on_each_pair's_order": {"agree": 2, "disagree": 0, "too_close_to_tell": 4}}, "PBE0-D3(BJ) against ωB97M-V": {"on_each_member's_sign": {"agree": 4, "disagree": 0}, "on_each_pair's_order": {"agree": 3, "disagree": 0, "too_close_to_tell": 3}, "mean_difference": -2.55, "mean_absolute_difference_as_percent_of_the_mean_size": 2.0, "mean_absolute_difference_in_changes_between_members_as_percent_of_their_mean_size": null}, "r²SCAN-D4 against ωB97M-V": {"on_each_member's_sign": {"agree": 4, "disagree": 0}, "on_each_pair's_order": {"agree": 3, "disagree": 0, "too_close_to_tell": 3}, "mean_difference": -12.0, "mean_absolute_difference_as_percent_of_the_mean_size": 9.3, "mean_absolute_difference_in_changes_between_members_as_percent_of_their_mean_size": null}, "LC-ωPBE-D3(BJ) against ωB97M-V": {"on_each_member's_sign": {"agree": 4, "disagree": 0}, "on_each_pair's_order": {"agree": 2, "disagree": 0, "too_close_to_tell": 4}, "mean_difference": 3.3, "mean_absolute_difference_as_percent_of_the_mean_size": 2.5, "mean_absolute_difference_in_changes_between_members_as_percent_of_their_mean_size": null}, "ωB97M-V in C-PCM against ωB97M-V": {"on_each_member's_sign": {"agree": 4, "disagree": 0}, "on_each_pair's_order": {"agree": 3, "disagree": 0, "too_close_to_tell": 3}, "mean_difference": 9.82, "mean_absolute_difference_as_percent_of_the_mean_size": 7.6, "mean_absolute_difference_in_changes_between_members_as_percent_of_their_mean_size": null}}}]}